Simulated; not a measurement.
{"formula": "Ge2OF5", "space_group": "C2/m", "property": "infrared spectrum", "method": {"name": "r²SCAN, from the harmonic vibrations at Γ and the Born charges", "program": "dft", "known_error": "In our tests of r²SCAN on 200 measured infrared and Raman lines of 41 crystals, half of the frequencies were within 1.6% and nine in ten within 7%, soft ones worst, but no intensity was compared with a measurement."}, "notes": ["By symmetry, the optical modes are 12Ag + 9Bg, seen in Raman spectra alone; and 9Au + 15Bu, seen in infrared spectra alone.", "Only a few kinds of bond are examined in naming a mode's motion, so it may also stretch others.", "The lines are at their harmonic, transverse frequencies. Stability away from Γ wasn't calculated. Intensities are areas, averaged over directions and for a mole of the formula as it's written. A relative one has the largest as 100, and is null where symmetry forbids the line. Brackets give the direction of the field that is absorbed. Only the main shares of the kinetic energy are given.", "The remaining notes are on the crystal's structure and ground state.", "The gap of a halide in r²SCAN is typically 25 to 35% too narrow, by our tests."], "structure": {"cell": {"a": 8.509, "b": 6.208, "c": 7.698, "beta": 116.32}, "sites": [["Ge", "2a", 0, 0, 0], ["Ge", "2c", 0, 0, 0.5], ["Ge", "4i", 0.4726, 0, 0.1728], ["O", "4g", 0, 0.3064, 0], ["F", "4i", 0.1076, 0, 0.2548], ["F", "4i", 0.2173, 0, 0.9933], ["F", "4i", 0.3032, 0, 0.6531], ["F", "8j", 0.0838, 0.2977, 0.7024]], "relaxed_in": "r²SCAN", "starting_structure": "a guess, made by putting other elements into another crystal's structure, and relaxing or resizing it with learned potentials"}, "values": {"infrared_active_lines": 24, "strongest_line_cm-1": 621, "its_intensity_km_per_mol": 619, "total_intensity_km_per_mol": 3499, "highest_polar_longitudinal_frequency_cm-1": 744, "lines": [{"frequency_cm-1": 52, "symmetry": "Bu (⊥ b)", "relative_intensity": 25, "raman_active": false, "kinetic_energy": "Ge 86%"}, {"frequency_cm-1": 56, "symmetry": "Au (∥ b)", "relative_intensity": 33, "raman_active": false, "kinetic_energy": "Ge 85%"}, {"frequency_cm-1": 67, "symmetry": "Bg", "relative_intensity": null, "raman_active": true, "kinetic_energy": "F 87%"}, {"frequency_cm-1": 83, "symmetry": "Bu (⊥ b)", "relative_intensity": 48, "raman_active": false, "kinetic_energy": "Ge 79%, F 19%"}, {"frequency_cm-1": 123, "symmetry": "Bu (⊥ b)", "relative_intensity": 3, "raman_active": false, "kinetic_energy": "F 76%, Ge 16%"}, {"frequency_cm-1": 128, "symmetry": "Au (∥ b)", "relative_intensity": 3, "raman_active": false, "kinetic_energy": "F 98%"}, {"frequency_cm-1": 133, "symmetry": "Ag", "relative_intensity": null, "raman_active": true, "kinetic_energy": "F 71%, Ge 29%"}, {"frequency_cm-1": 149, "symmetry": "Bg", "relative_intensity": null, "raman_active": true, "kinetic_energy": "F 74%, Ge 20%"}, {"frequency_cm-1": 153, "symmetry": "Bg", "relative_intensity": null, "raman_active": true, "kinetic_energy": "F 80%, Ge 19%"}, {"frequency_cm-1": 190, "symmetry": "Au (∥ b)", "relative_intensity": 20, "raman_active": false, "kinetic_energy": "F 78%, Ge 21%"}, {"frequency_cm-1": 191, "symmetry": "Bu (⊥ b)", "relative_intensity": 15, "raman_active": false, "kinetic_energy": "F 54%, Ge 46%"}, {"frequency_cm-1": 195, "symmetry": "Ag", "relative_intensity": null, "raman_active": true, "kinetic_energy": "F 61%, Ge 39%"}, {"frequency_cm-1": 206, "symmetry": "Bu (⊥ b)", "relative_intensity": 10, "raman_active": false, "kinetic_energy": "Ge 51%, F 48%"}, {"frequency_cm-1": 214, "symmetry": "Ag", "relative_intensity": null, "raman_active": true, "kinetic_energy": "F 95%"}, {"frequency_cm-1": 237, "symmetry": "Bg", "relative_intensity": null, "raman_active": true, "kinetic_energy": "F 79%, Ge 20%"}, {"frequency_cm-1": 242, "symmetry": "Au (∥ b)", "relative_intensity": 26, "raman_active": false, "kinetic_energy": "F 77%, Ge 23%"}, {"frequency_cm-1": 246, "symmetry": "Bg", "relative_intensity": null, "raman_active": true, "kinetic_energy": "F 71%, O 20%"}, {"frequency_cm-1": 251, "symmetry": "Au (∥ b)", "relative_intensity": 0, "raman_active": false, "kinetic_energy": "F 92%"}, {"frequency_cm-1": 254, "symmetry": "Bu (⊥ b)", "relative_intensity": 7, "raman_active": false, "kinetic_energy": "F 72%, Ge 28%"}, {"frequency_cm-1": 272, "symmetry": "Ag", "relative_intensity": null, "raman_active": true, "kinetic_energy": "F 73%, Ge 27%"}, {"frequency_cm-1": 277, "symmetry": "Bg", "relative_intensity": null, "raman_active": true, "kinetic_energy": "F 82%"}, {"frequency_cm-1": 284, "symmetry": "Au (∥ b)", "relative_intensity": 0, "raman_active": false, "kinetic_energy": "F 91%"}, {"frequency_cm-1": 289, "symmetry": "Ag", "relative_intensity": null, "raman_active": true, "kinetic_energy": "F 92%"}, {"frequency_cm-1": 296, "symmetry": "Bu (⊥ b)", "relative_intensity": 11, "raman_active": false, "kinetic_energy": "F 60%, Ge 34%"}, {"frequency_cm-1": 328, "symmetry": "Bu (⊥ b)", "relative_intensity": 42, "raman_active": false, "kinetic_energy": "O 48%, F 35%, Ge 17%"}, {"frequency_cm-1": 346, "symmetry": "Au (∥ b)", "relative_intensity": 9, "raman_active": false, "kinetic_energy": "Ge 66%, F 30%"}, {"frequency_cm-1": 346, "symmetry": "Ag", "relative_intensity": null, "raman_active": true, "kinetic_energy": "F 69%, Ge 31%"}, {"frequency_cm-1": 354, "symmetry": "Bu (⊥ b)", "relative_intensity": 7, "raman_active": false, "kinetic_energy": "F 62%, Ge 31%"}, {"frequency_cm-1": 384, "symmetry": "Bu (⊥ b)", "relative_intensity": 0, "raman_active": false, "kinetic_energy": "F 89%"}, {"frequency_cm-1": 388, "symmetry": "Bg", "relative_intensity": null, "raman_active": true, "kinetic_energy": "O 59%, F 41%"}, {"frequency_cm-1": 403, "symmetry": "Ag", "relative_intensity": null, "raman_active": true, "kinetic_energy": "F 80%, Ge 20%"}, {"frequency_cm-1": 428, "symmetry": "Ag", "relative_intensity": null, "raman_active": true, "kinetic_energy": "F 92%", "motion": "stretches Ge–F"}, {"frequency_cm-1": 493, "symmetry": "Bu (⊥ b)", "relative_intensity": 6, "raman_active": false, "kinetic_energy": "F 57%, O 27%, Ge 16%", "motion": "stretches Ge–F"}, {"frequency_cm-1": 530, "symmetry": "Bu (⊥ b)", "relative_intensity": 67, "raman_active": false, "kinetic_energy": "F 77%, Ge 19%", "motion": "stretches Ge–F"}, {"frequency_cm-1": 533, "symmetry": "Au (∥ b)", "relative_intensity": 19, "raman_active": false, "kinetic_energy": "F 73%, Ge 16%", "motion": "stretches Ge–F"}, {"frequency_cm-1": 535, "symmetry": "Bg", "relative_intensity": null, "raman_active": true, "kinetic_energy": "F 59%, O 27%", "motion": "stretches Ge–F"}, {"frequency_cm-1": 544, "symmetry": "Ag", "relative_intensity": null, "raman_active": true, "kinetic_energy": "F 85%", "motion": "stretches Ge–F"}, {"frequency_cm-1": 573, "symmetry": "Ag", "relative_intensity": null, "raman_active": true, "kinetic_energy": "F 91%", "motion": "stretches Ge–F"}, {"frequency_cm-1": 591, "symmetry": "Bu (⊥ b)", "relative_intensity": 72, "raman_active": false, "kinetic_energy": "F 74%, Ge 19%", "motion": "stretches Ge–F"}, {"frequency_cm-1": 621, "symmetry": "Au (∥ b)", "relative_intensity": 100, "raman_active": false, "kinetic_energy": "O 75%"}, {"frequency_cm-1": 627, "symmetry": "Bg", "relative_intensity": null, "raman_active": true, "kinetic_energy": "O 67%, F 26%"}, {"frequency_cm-1": 652, "symmetry": "Bu (⊥ b)", "relative_intensity": 34, "raman_active": false, "kinetic_energy": "F 65%, Ge 35%", "motion": "stretches Ge–F"}, {"frequency_cm-1": 674, "symmetry": "Bu (⊥ b)", "relative_intensity": 6, "raman_active": false, "kinetic_energy": "O 73%, F 25%"}, {"frequency_cm-1": 679, "symmetry": "Ag", "relative_intensity": null, "raman_active": true, "kinetic_energy": "F 84%, Ge 16%", "motion": "stretches Ge–F"}, {"frequency_cm-1": 806, "symmetry": "Ag", "relative_intensity": null, "raman_active": true, "kinetic_energy": "O 93%"}]}, "ground_state": {"method": "r²SCAN", "program": "dft", "energy_above_hull_meV_per_atom": 0, "magnetic_order": "none"}, "notes_on_the_results": {"notes": ["The Born charges, as means over directions and each element's atoms, are 3.98 for Ge, −1.80 for O and −1.23 for F. A line's dipole needn't follow from the mean Born charges, since their principal values run from 3.21 to 4.82 for Ge, from −2.57 to −1.02 for O and from −2.40 to −0.64 for F."]}, "run_times": {"this_property": ["r²SCAN DFPT Γ-point phonons, permittivity and Born charges with their ground state (16 atoms, 63 k-points, further k-points of its own for the field's response): 16 s on 16 vCPUs (AMD EPYC)."]}}